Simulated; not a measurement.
{"formula": "FrHgCmSe3", "space_group": "Cmcm", "property": "effective masses", "method": {"name": "r²SCAN+rVV10 without spin–orbit coupling or phonons, as the bare bands' conductivity masses, averaged over each edge's carriers at 300 K", "program": "The DFT code and BoltzTraP2 26.3.1", "known_error": "We have no test on magnets or on f bands, whose masses depend strongly on the functional."}, "notes": ["A carrier's mass is the harmonic mean over directions.", "The distance to the next band is the least at one k-point, among the states within 0.1 eV of the edge.", "The moments are held in their order, which a real crystal may have lost at 300 K. Another order, even of nearly the same energy, can halve or double a heavy mass.", "In reality an actinide's 5f bands are much changed by spin–orbit coupling and by correlation, which are left out, so the figures for any edge that is made of them are only a rough guide.", "The remaining notes are on the crystal's structure and ground state.", "Nearly all the compounds of Cm and Fr from which the hull is built are copies of like elements' compounds, so a missing competing phase is likelier than usual.", "The gap in r²SCAN+rVV10 is typically 20 to 30% too narrow, by our tests.", "With spin–orbit coupling a gap in r²SCAN+rVV10 is usually too narrow, so it needn't be nearer the real one than the gap without.", "r²SCAN+rVV10 can choose the wrong magnetic order, or give one to a crystal that really has none."], "caution": "The crystal's structure or ground state is in some doubt; see the notes after the results.", "structure": {"cell": {"a": 4.309, "b": 16.11, "c": 11.194}, "sites": [["Fr", "4c", 0, 0.2575, 0.25], ["Hg", "4c", 0, 0.548, 0.25], ["Cm", "4a", 0, 0, 0], ["Se", "4c", 0, 0.9418, 0.25], ["Se", "8f", 0, 0.3781, 0.5434]], "relaxed_in": "r²SCAN+rVV10", "starting_structure": "a guess, made by putting other elements into another crystal's structure, with its cell estimated from like compounds, by learned potentials and a fit to DFT's volumes"}, "values": {"electron_mass_mₑ": 0.27, "electron_masses_by_direction_mₑ": {"along c": 0.23, "along a": 0.24, "along b": 0.4}, "electron_density_of_states_mass_mₑ": 0.27, "effective_density_of_conduction_states_at_300_K_per_cm3": 3.5e+18, "distance_to_the_next_conduction_band_of_its_spin_eV": 0.72, "hole_mass_mₑ": 0.98, "hole_masses_by_direction_mₑ": {"along a": 0.43, "along c": 1.9, "along b": 4.5}, "hole_density_of_states_mass_mₑ": 1.4, "effective_density_of_valence_states_at_300_K_per_cm3": 4.3e+19, "distance_to_the_next_valence_band_of_its_spin_eV": 0.01}, "ground_state": {"method": "r²SCAN+rVV10", "program": "dft", "energy_above_hull_meV_per_atom": 0, "magnetic_order": "antiferromagnetic"}, "notes_on_the_results": {"notes": ["The magnetic cell is twice as large as the crystal's primitive cell. That folds the bands, so the next band can be the same one, brought from another wavevector.", "The remaining notes are on the crystal's structure and ground state.", "The ground state's band edges weren't searched for again with spin–orbit coupling, so its gap with that may be too wide."]}, "run_times": {"this_property": ["r²SCAN+rVV10 single point with band energies, 6 runs (24 atoms, 72 k-points, spin-polarised): from 2.6 min (bands at 26 k-points) to 25 min (bands at 320 k-points) on 16 vCPUs (Intel Xeon), summing to 69 min.", "BoltzTraP2, band interpolation and Boltzmann transport (24 atoms, 10 bands, 659 irreducible k-points): 17 s on 4 vCPUs (AMD EPYC).", "Together these used 19 vCPU-hours."]}}